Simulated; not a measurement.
{"property": "nucleation of a metal on a surface: a small cluster, flat against heaped", "metal": "Sn", "atoms": 5, "substrate": "Mo(110), with half a layer of O in threefold hollows (2×1)", "series": ["Sn clusters on Mo(110), with half a layer of O in threefold hollows (2×1), by the number of atoms", "Clusters of 5 atoms on Mo(110), with half a layer of O in threefold hollows (2×1), by the metal", "Clusters of 5 Sn atoms, by the substrate"], "slab": "The slab was cut from the bulk crystal, with 4 atomic layers. The lowest 2 are held at the bulk's places. Its cell has 72 atoms. The pattern of O is borrowed from W(110).", "method": "Plane-wave PAW DFT, with a dipole correction, a 3×3 k-mesh and 0.15 eV of Gaussian smearing, from which the energies are extrapolated to none. r²SCAN+rVV10 (cutoff 570 eV) chose the structures. RPBE (510 eV) and PBEsol (510 eV) relaxed those again wherever they give a value, with no wider search. All are on r²SCAN+rVV10's lattice. In the DFT code each final energy had a search for lower electronic states with collinear spins, which doesn't try every magnetic order. There is no spin–orbit, zero-point or thermal term, and no vibrations were calculated. The free atom is in each method's lowest state, which needn't be the real atom's.", "search": "The learned potentials PET-MAD-S v1.6.0 and PET-OMat-S v1.0.0 (with D3) and a third one relaxed 510 random, grown and altered starts, and any that split or came within 4.3 Å of its periodic image was dropped. r²SCAN+rVV10 at 450 eV on a 2×2 k-mesh shifted off Γ began to relax 24 of their low structures, and went on with 8, of which 4 had the full settings. A potential also chose some of the relaxations' steps, but every structure here ends on DFT's own forces (at most 0.06 eV/Å, or 0.08 in the other relaxed methods).", "definitions": "A cluster is heaped if an atom sits on top of others, or stands over 1.2 Å above one and clearly further from the slab, so an upright one counts. Any other is called flat, and can be tilted, puckered or even three-dimensional. Either may be a saddle. One under which a bond of the slab has parted counts apart, as reacted. Reactions, alloying and defects weren't searched for. But for their difference, the energies are of the lower of flat and heaped, and a positive binding is a gain.", "known_errors": "This method missed our own marks against measurements. In r²SCAN+rVV10, dimers' binding on metals had a median error of 47% (0.09 eV; always guessing the measured median gives 34%), too strong in 6 of 14, with the right sign in 10 of 11 changes over 0.1 eV. Lone atoms' binding, nearly all on metals, had a median error of 26% (0.53 eV; always guessing the measured median gives 15%), too strong in 21 of 26, with the right sign in 48 of 62 changes over 0.1 eV. Whether the flat cluster of six is the lower gave the observed wetting in 50 of 59 pairs, and wrongly said 'wets' in 9 and 'does not wet' in 0, while guessing that metals alone are wetted gets 50. No nitride, silica or passivated face was among these. A search of twice the effort from another seed, on 25 random pairs of this sort, ended over 0.1 eV lower for 8 of 129 structures and as much higher for 1 (by at most 1.2 eV, or 11% of that one's binding against free atoms). It found 6 forms that the first hadn't, and missed 3. With a denser mesh (and a metal one layer thicker) or a wider sheet, the binding per atom of 12 clusters of four against free atoms moved by at most 0.09 eV (2%). Heaped less flat moved by at most 0.11 eV (10% of its mean size), but for one case whose new search missed the lowest heap, by 2.0 eV.", "doubts": ["Some of these results are doubtful; see the notes after them."], "energies_eV": {"heaped less flat, for the whole cluster (positive if flat is lower)": {"r²SCAN+rVV10": 0.69, "RPBE": 0.4}, "binding per atom, against lone adatoms": {"r²SCAN+rVV10": -0.02, "RPBE": -0.09, "PBEsol": -0.02}, "binding of the last atom, against a lone adatom": {"r²SCAN+rVV10": 0.26, "RPBE": 0.13, "PBEsol": 0.29}, "binding per atom, against free atoms": {"r²SCAN+rVV10": 3.56, "RPBE": 2.72, "PBEsol": 3.68}, "binding against two clusters, of 3 and 2 atoms": {"r²SCAN+rVV10": 0.0, "RPBE": -0.25, "PBEsol": -0.13}}, "agreement_on_the_sign": {"heaped less flat, for the whole cluster (positive if flat is lower)": "all 2 methods agree", "binding per atom, against lone adatoms": "too close to tell, as a value is within 0.04 eV of zero"}, "changes_of_form": ["In PBEsol the heaped cluster became flat."], "structures_in_r²SCAN+rVV10": {"surface_cell_ang": [[10.89, 0.0], [-3.63, 10.27]], "flat": {"shape": "planar", "raised_atoms": 0, "distances_between_neighbours_ang": [2.98, 2.98, 3.03, 3.03], "each_atom's_nearest_in_the_slab_ang": ["O 2.65, Mo 2.97", "O 2.82, Mo 2.84, Mo 2.95, Mo 3.02", "O 2.31", "O 2.89, Mo 2.92, Mo 2.95, O 3.16, Mo 3.22, O 3.30", "O 2.16, O 2.17"], "heights_over_the_clean_slab's_highest_atom_but_H_ang": [1.38, 1.23, 1.29, 1.41, 1.83], "largest_move_of_a_slab_atom_but_H_ang": 0.2, "bader_charge_e": 1.61, "atoms'_Hirshfeld_moments_muB": [0.0, 0.0, 0.0, 0.0, 0.0], "moment_of_the_cell_muB": 0.0, "work_function_eV": 4.31, "binding_within_the_cluster_lifted_off_and_frozen_eV": 8.31, "binding_of_that_frozen_cluster_to_the_slab_eV": 9.5, "distance_to_its_periodic_image_ang": 4.9, "atoms_from_its_middle_ang": ["Sn -2.66 -0.95 -0.05", "Sn 1.37 3.87 -0.20", "Sn -1.78 -3.80 -0.14", "Sn 2.80 1.20 -0.02", "Sn 0.27 -0.32 0.40"], "nearest_slab_atoms_ang": ["O 0.76 -1.60 -1.26", "O -0.24 0.94 -1.29", "O -3.75 -4.18 -1.28", "O -4.83 -1.65 -1.40", "O -1.17 3.54 -1.39", "Mo 1.99 5.30 -2.56", "Mo -2.48 -5.13 -2.61", "O 5.34 0.98 -1.39", "Mo 3.82 0.17 -2.55", "Mo 2.89 2.74 -2.54", "Mo 0.22 2.57 -2.59", "Mo -1.67 0.17 -2.62", "Mo -0.75 -2.38 -2.56", "Mo -3.38 -2.57 -2.56", "Mo -4.23 0.03 -2.55", "Mo 1.19 0.06 -2.56", "O 4.43 3.53 -1.39", "Mo 0.16 -4.93 -2.54", "Mo -0.61 5.19 -2.52"]}, "heaped": {"shape": "three-dimensional", "raised_atoms": 1, "distances_between_neighbours_ang": [2.93, 2.95, 2.95, 3.12, 3.21], "each_atom's_nearest_in_the_slab_ang": ["Mo 2.80, Mo 3.02, Mo 3.06, O 3.08, O 3.14, O 3.15", "O 3.09", "O 2.24", "Mo 2.90, Mo 2.92, Mo 2.94, O 3.04, O 3.14", "O 2.29"], "heights_over_the_clean_slab's_highest_atom_but_H_ang": [1.3, 3.06, 1.34, 1.29, 1.27], "largest_move_of_a_slab_atom_but_H_ang": 0.24, "bader_charge_e": 1.03, "atoms'_Hirshfeld_moments_muB": [0.0, 0.0, 0.0, 0.0, 0.0], "moment_of_the_cell_muB": 0.0, "work_function_eV": 4.39, "binding_within_the_cluster_lifted_off_and_frozen_eV": 8.91, "binding_of_that_frozen_cluster_to_the_slab_eV": 8.21, "distance_to_its_periodic_image_ang": 5.8, "atoms_from_its_middle_ang": ["Sn -2.67 1.23 -0.35", "Sn -0.48 0.31 1.41", "Sn 1.95 1.50 -0.31", "Sn -1.83 -1.60 -0.37", "Sn 3.02 -1.43 -0.38"], "nearest_slab_atoms_ang": ["O 0.22 0.84 -1.56", "O 1.08 -1.81 -1.53", "Mo -2.31 2.54 -2.79", "Mo 2.33 -2.75 -2.85", "Mo -3.12 -2.71 -2.72", "Mo -0.48 -2.58 -2.76", "Mo -1.40 0.00 -2.80", "Mo 3.13 2.55 -2.80", "Mo 4.02 0.02 -2.82", "O -4.61 -1.84 -1.59", "Mo 0.52 2.45 -2.83", "Mo -4.03 -0.15 -2.71", "Mo 1.43 -0.16 -2.84", "O -5.46 0.78 -1.59", "O -0.80 3.40 -1.63", "Mo 4.93 -2.59 -2.80"]}}, "lone_adatom": {"binding_against_the_free_atom_eV": {"r²SCAN+rVV10": 3.58, "RPBE": 2.81, "PBEsol": 3.69}, "in_r²SCAN+rVV10": {"each_atom's_nearest_in_the_slab_ang": ["O 2.30"], "heights_over_the_clean_slab's_highest_atom_but_H_ang": [1.23], "largest_move_of_a_slab_atom_but_H_ang": 0.18, "bader_charge_e": 0.48, "atoms'_Hirshfeld_moments_muB": [0.0], "moment_of_the_cell_muB": 0.0, "work_function_eV": 4.87}}, "free_atom's_unpaired_electrons": {"r²SCAN+rVV10": 2.0, "RPBE": 2.0, "PBEsol": 2.0}, "clean_slab_in_r²SCAN+rVV10": {"work_function_eV": 5.16}, "other_runs": "Those of the lone adatom, the clean slab and the other references are in this pair's record of two atoms, and each smaller cluster's in its own.", "notes_on_the_results": {"doubts": ["With 4 and 5 Sn a learned potential gave a lower structure that came too near its periodic image, such as an endless chain, so a larger cell may hold a lower and longer shape.", "The program questioned the state or energy of the free atom in PBEsol (fractionally_occupied_shell)."]}, "run_times": ["relaxations with a learned potential, and not DFT, 5 runs (77 atoms): 1 to 25 s each on one shared H100.", "search for a cluster's structures on the learned potential PET-MAD-S v1.6.0 (77 atoms): 358 s on 8 vCPUs (AMD EPYC).", "search for a cluster's structures on the learned potential PET-OMat-S v1.0.0 (77 atoms): 846 s on 8 vCPUs (Intel Xeon).", "r²SCAN+rVV10 points of a first look at a cluster, in the DFT code, 14 runs (77 atoms): 10 to 22 s each on one H100.", "r²SCAN+rVV10 points of a first look at a cluster (first steps chosen on PET-OMat-S v1.0.0, corrected to them), in the DFT code, 5 runs (77 atoms): 17 to 18 s each on one H100.", "r²SCAN+rVV10 points of a first look at a cluster (first steps chosen on PET-MAD-S v1.6.0, corrected to them), in the DFT code, 5 runs (77 atoms): 18 to 24 s each on one H100.", "r²SCAN+rVV10 points that relax a cluster, in the DFT code (77 atoms): 23 s on one H100.", "r²SCAN+rVV10 points that relax a cluster (first steps chosen on PET-MAD-S v1.6.0, corrected to them), in the DFT code, 2 runs (77 atoms): 21 s each on one H100.", "r²SCAN+rVV10 points that relax a cluster, with the search for lower states, in the DFT code, 3 runs (77 atoms): 46 to 53 s each on one H100.", "r²SCAN+rVV10 points that relax a cluster, with the search for lower states (first steps chosen on PET-MAD-S v1.6.0, corrected to them), in the DFT code (77 atoms): 73 s on one H100.", "RPBE points that relax a cluster, with the search for lower states, in the DFT code, 2 runs (77 atoms): 29 to 30 s each on one H100.", "PBEsol points that relax a cluster, with the search for lower states, in the DFT code, 2 runs (77 atoms): 29 to 52 s each on one H100.", "r²SCAN+rVV10 single points of a cluster lifted off its slab, with the search for lower states, in the DFT code, 2 runs (5 atoms): 13 to 16 s each on one H100."]}